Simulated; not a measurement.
{"formula": "Ba2SiAs2", "space_group": "P2_1/c", "property": "Bader charges", "method": {"name": "r²SCAN+rVV10, with Bader's analysis of the density", "program": "our DFT code", "known_error": "In our tests on over 100 crystals, our DFT code's and VASP's mean charges of an element differed by 0.01 e in the median, and by about 0.3 e at most, in perchlorates, where our DFT code's match a calculation with all the electrons."}, "notes": ["Sites are numbered by element in the order of the structure's list, and are given only where an element's atoms differ by 0.05 e or more.", "A Bader charge is not an oxidation state: in a salt it's usually smaller, and in an alloy it also counts how the atoms share the space.", "Our own script averages the atoms' charges, and gives any maximum of the density on a bond between two like atoms of a non-metal or metalloid to those atoms."], "caution": "The crystal's structure or ground state is in some doubt; see the notes after the results.", "structure": {"cell": {"a": 8.71, "b": 9.662, "c": 7.59, "beta": 106.39}, "sites": [["Ba", "4e", 0.0046, 0.1458, 0.2621], ["Ba", "4e", 0.4864, 0.6636, 0.104], ["Si", "4e", 0.3651, 0.0132, 0.965], ["As", "4e", 0.2408, 0.5936, 0.6614], ["As", "4e", 0.2454, 0.0969, 0.6733]], "relaxed_in": "r²SCAN+rVV10", "starting_structure": "a guess, made by putting other elements into another crystal's structure, and relaxing or resizing it with learned potentials"}, "values": {"mean_charges_e": {"Ba": 1.31, "Si": 0.38, "As": -1.5}, "charges_of_unlike_sites_e": {"Ba1": 1.35, "Ba2": 1.27}, "mean_basin_volumes_Å3": {"Ba": 28.3, "Si": 19.7, "As": 38.4}}, "ground_state": {"method": "r²SCAN+rVV10", "program": "our DFT code", "energy_above_hull_meV_per_atom": 0, "magnetic_order": "none"}, "notes_on_the_results": {"notes": ["The remaining notes are on the crystal's structure and ground state.", "At its size, the gap in r²SCAN+rVV10 is typically 20 to 40% too narrow, by our tests, and can be under half the real one."]}, "run_times": {"this_property": ["Our DFT code, r²SCAN+rVV10 single point with Bader charges (20 atoms, 72 k-points): 25 s on 16 vCPUs (AMD EPYC)."]}}